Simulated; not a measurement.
{"formula": "MgAu2O4", "space_group": "I4_1/a", "property": "phonon spectrum", "method": {"name": "harmonic phonons by finite displacements in r²SCAN", "program": "Our DFT code for the forces and phonopy 4.13 for the interpolation, with our own scripts for the force constants and sums", "known_error": "In our tests of r²SCAN, 11 of 136 crystals with a measured structure had an imaginary mode, and in 7 crystals whose lowest mode was at 20i to 73i cm⁻¹, VASP's lay within 9 cm⁻¹ of it."}, "notes": ["The force constants are from frozen waves at 4 distinct wavevectors, on a superlattice that is at least 11 Å across.", "The LO–TO splitting is from Born charges and ε∞ found by perturbation theory in our DFT code with r²SCAN.", "The optical frequencies at Γ are without the shift of the longitudinal modes.", "The zone's boundary is listed only where a wave doubles the cell.", "The dispersion's lines are in the reciprocal axes of the conventional cell, and run from Γ up to the wave that doubles the primitive cell. A point with * is interpolated, which is least sure for the lowest branches, and can make a real mode imaginary. At ζ = 0 the longitudinal modes have their shift for that direction.", "A negative frequency is an imaginary one.", "Wavevectors q are in the reciprocal axes of the conventional cell.", "The values leave out spin–orbit coupling.", "The remaining notes are on the crystal's structure and ground state.", "In our tests on compounds of Rh, Ir, Pd, Pt or Au with oxygen or a halogen, the gap in r²SCAN was typically 30 to 50% narrower than HSE06's, which may itself be too wide.", "With spin–orbit coupling a gap in r²SCAN is usually too narrow, so it needn't be nearer the real one than the gap without."], "caution": "Some of these results are doubtful; see the notes after them.", "structure": {"origin_choice": 2, "cell": {"a": 5.697, "c": 10.212}, "sites": [["Mg", "4a", 0, 0.25, 0.125], ["Au", "8d", 0, 0, 0.5], ["O", "16f", 0.1852, 0.0607, 0.3351]], "relaxed_in": "r²SCAN", "starting_structure": "a guess, made by putting other elements into another crystal's structure, and relaxing or resizing it with learned potentials"}, "values": {"has_imaginary_modes": true, "most_imaginary_frequency_cm-1": -75, "most_imaginary_at": "Γ", "highest_frequency_cm-1": 675, "optical_frequencies_at_gamma_cm-1": [-75, -40, 110, 124, 124, 145, 163, 163, 170, 170, 220, 220, 225, 237, 260, 260, 327, 327, 339, 371, 382, 382, 410, 494, 504, 504, 515, 535, 550, 550, 565, 575, 591, 591, 612, 612, 613, 625, 626], "highest_longitudinal_frequency_at_gamma_cm-1": 675, "frequencies_at_zone_boundary_cm-1": {"q = (0, 0, 1)": [-73, -73, 13, 13, 77, 77, 123, 123, 144, 144, 149, 149, 182, 182, 234, 234, 273, 273, 333, 333, 343, 343, 349, 349, 369, 369, 498, 498, 505, 505, 538, 538, 552, 552, 599, 599, 608, 608, 631, 631, 651, 651], "q = (1/2, 0, 1/2)": [-67, -44, 78, 86, 87, 106, 106, 117, 121, 142, 161, 163, 166, 204, 216, 247, 253, 259, 287, 320, 328, 349, 360, 377, 378, 398, 476, 496, 505, 510, 523, 540, 562, 583, 594, 601, 606, 610, 618, 621, 635, 641], "q = (1/2, 1/2, 0)": [-63, -63, 87, 87, 102, 102, 123, 123, 134, 134, 145, 145, 195, 195, 230, 230, 247, 247, 299, 299, 337, 337, 362, 362, 394, 394, 477, 477, 496, 496, 537, 537, 591, 591, 595, 595, 608, 608, 625, 625, 628, 628]}, "dispersion_cm-1": {"(ζ, 0, 0)": {"ζ = 0": [-75, -40, 0, 0, 0, 110, 124, 125, 145, 163, 163, 170, 172, 220, 220, 225, 237, 260, 276, 327, 327, 339, 371, 382, 399, 410, 494, 504, 504, 515, 535, 550, 565, 567, 575, 591, 591, 612, 613, 625, 626, 657], "ζ = 1/2*": [-71, -40, 61, 77, 93, 104, 113, 120, 130, 133, 160, 163, 175, 210, 217, 247, 248, 253, 295, 317, 328, 342, 367, 372, 385, 396, 482, 484, 502, 504, 539, 539, 568, 585, 593, 597, 602, 610, 617, 627, 629, 640], "ζ = 3/4*": [-75, -59, 50, 58, 90, 91, 109, 120, 124, 146, 152, 159, 177, 190, 231, 243, 259, 266, 311, 337, 338, 343, 351, 358, 373, 381, 488, 489, 501, 505, 533, 545, 557, 574, 596, 599, 605, 610, 627, 631, 641, 644], "ζ = 1": [-73, -73, 13, 13, 77, 77, 123, 123, 144, 144, 149, 149, 182, 182, 234, 234, 273, 273, 333, 333, 343, 343, 349, 349, 369, 369, 498, 498, 505, 505, 538, 538, 552, 552, 599, 599, 608, 608, 631, 631, 651, 651]}, "(ζ, ζ, 0)": {"ζ = 0": [-75, -40, 0, 0, 0, 110, 124, 125, 145, 163, 163, 170, 172, 220, 220, 225, 237, 260, 276, 327, 327, 339, 371, 382, 399, 410, 494, 504, 504, 515, 535, 550, 565, 567, 575, 591, 591, 612, 613, 625, 626, 657], "ζ = 1/4*": [-59, -56, 46, 60, 90, 109, 115, 127, 132, 151, 154, 161, 183, 207, 221, 231, 246, 259, 290, 293, 338, 350, 367, 369, 389, 405, 485, 492, 499, 507, 529, 545, 576, 585, 585, 593, 602, 609, 609, 625, 628, 645], "ζ = 1/2": [-63, -63, 87, 87, 102, 102, 123, 123, 134, 134, 145, 145, 195, 195, 230, 230, 247, 247, 299, 299, 337, 337, 362, 362, 394, 394, 477, 477, 496, 496, 537, 537, 591, 591, 595, 595, 608, 608, 625, 625, 628, 628]}, "(0, 0, ζ)": {"ζ = 0": [-40, 0, 0, 0, 79, 110, 124, 124, 146, 163, 163, 170, 170, 220, 220, 225, 237, 260, 260, 327, 327, 339, 375, 382, 382, 410, 494, 504, 504, 515, 535, 550, 550, 568, 575, 591, 591, 612, 612, 625, 626, 675], "ζ = 1/2*": [-58, -41, 31, 31, 90, 93, 93, 118, 134, 157, 157, 163, 167, 218, 230, 230, 268, 268, 274, 332, 332, 332, 359, 376, 376, 395, 493, 501, 501, 516, 543, 544, 544, 561, 586, 595, 595, 621, 622, 622, 636, 667], "ζ = 1": [-73, -73, 13, 13, 77, 77, 123, 123, 144, 144, 149, 149, 182, 182, 234, 234, 273, 273, 333, 333, 343, 343, 349, 349, 369, 369, 498, 498, 505, 505, 538, 538, 552, 552, 599, 599, 608, 608, 631, 631, 651, 651]}}, "density_of_states": {"bin_width_cm-1": 40, "percent_of_modes": [0, 3, 10, 9, 4, 6, 6, 4, 7, 8, 1, 1, 8, 5, 9, 13, 2], "percent_imaginary": 4.7}, "mean_frequency_cm-1": null, "zero_point_energy_meV_per_atom": null, "vibrational_entropy_J_per_K_mol_atoms": null, "isochoric_heat_capacity_J_per_K_mol_atoms": null}, "ground_state": {"method": "r²SCAN", "program": "our DFT code", "energy_above_hull_meV_per_atom": 0, "magnetic_order": "none"}, "notes_on_the_results": {"notes": ["There are imaginary modes at 4 of the 4 wavevectors that were calculated. The lowest calculated mode is 75i cm⁻¹ at Γ. It has 94% of its kinetic energy on Mg, and moves the atoms mostly along c. Mg moves furthest. So the crystal would distort at 0 K, unless zero-point motion prevents it. Heat can make such a structure stable, which harmonic phonons can't show.", "The sums over the modes don't count as values, since they need every mode to be real. With every imaginary mode, which is 4.7% of all, taken as a real one of the same size, the sums over the zone give a mean frequency of 346 cm⁻¹, a zero-point energy of 64.3 meV per atom, and at 298 K an entropy of 21.3 and a heat capacity of 19.2 J/(K·mol of atoms). The lowest gap in the spectrum runs from 410 to 474 cm⁻¹."]}, "run_times": {"this_property": ["Our DFT code, r²SCAN single point, 15 runs (14 atoms, 128 k-points): 12 to 34 s each on 4 vCPUs (AMD EPYC), summing to 6.3 min.", "Our DFT code, r²SCAN single point, 41 runs (28 atoms, 64 k-points): 11 to 24 s each on 16 vCPUs (AMD EPYC), summing to 14 min.", "Our DFT code, r²SCAN DFPT permittivity and Born charges with their ground state (14 atoms, 5×5×5 k-mesh, further k-points of its own for the field's response): 14 s on 16 vCPUs (AMD EPYC).", "phonopy, phonon spectrum and thermal properties from given force constants (14 atoms): 8 s on 4 vCPUs (AMD EPYC).", "phonopy, phonon density of states from given force constants (14 atoms): 5 s on 4 vCPUs (AMD EPYC).", "phonopy, phonon dispersion from given force constants (14 atoms): 2 s on 4 vCPUs (AMD EPYC).", "Together these used 4.1 vCPU-hours."]}}